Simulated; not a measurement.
{"reaction": "WO(NH2)F3 + NH3 → WO(NH2)2F2 + HF", "what": "Protolysis in the gas: the NH2 of NH3 takes the place of F on W, and that leaves with its H.", "about": "One reaction of two uncharged molecules in the gas. The first is a precursor for atomic layer or chemical vapour deposition, a fragment of one or the product of its earlier exchanges, and the other a co-reactant, etchant, by-product or radical that it may meet. Such reactions run where doses overlap, and are only analogues of those on a surface. The reaction was listed by rule, so the same pair may react faster in another way, and its molecules may never have been made. Each is taken as a monomer, though some, such as BH3 and many of Al's, dimerise. Formulas show which atoms are joined, and no multiple bonds.", "method": {"program": "PySCF 2.15.1, in Gaussian basis sets with density fitting. Elements beyond Kr have scalar-relativistic core potentials, and lighter ones no relativity.", "search": "The learned potential OrbMol-v2 searched each molecule's shapes, conformers and spins. It sought the path from random guesses with the bonds half made, and by drawing the free molecules together, and followed each saddle down on both sides. Isomers of one complex are taken to interconvert freely.", "structures": "The lowest few forms of each molecule and the lowest path's saddles were relaxed in ωB97X-D3(BJ), in def2-TZVP with def2-SVP on C and H. So were that path's intermediates, and the reactants' complex and the deepest one where the potential binds them by over 34 kJ/mol, in one whole spin. That functional also gave the harmonic vibrations (by finite differences), the dipoles, the Mayer bond orders and the Hirshfeld charges, whose free atoms are spherical, spin-restricted Hartree–Fock ones.", "energies": "Single points on those structures in def2-TZVPD, with no counterpoise correction. ωB97M-V is the main method, and each molecule has the spin that is lowest in it. Open shells are unrestricted, and so is a singlet saddle, pair's complex or molecule with a partly filled d shell, where ωB97X-D3(BJ) finds that lower. Those states were tested for stability only in that functional, from which the others start. The d⁰ molecules of Cr, Ru and Os were tested too, unless a doubt says otherwise, but are taken as open shells only where all four functionals prefer that by 8 kJ/mol or more, since exact exchange favours it. Other singlet molecules are restricted and untested. r²SCAN has no exact exchange, and usually puts barriers too low. Spin–orbit coupling is left out, but for the levels of free O, OH and halogen atoms, which are from separate first-order PBE0 runs in our DFT code.", "CCSD(T)": "On restricted Hartree–Fock orbitals with a frozen core, in def2-TZVPP, plus MP2's change on going to def2-QZVPP. It isn't extrapolated to a complete basis. Transition metals' outer s and p shells, and the d shells of Ga to Br and In to I, are correlated in these valence bases with no counterpoise correction, which overbinds their saddles and complexes (by up to 26 kJ/mol, or 39%, in a few tests in MP2).", "thermal_terms": "Ideal gases at 1 bar, of rigid rotors with unscaled harmonic vibrations, each in one conformer. The entropy of modes under about 100 cm⁻¹ is damped by Grimme's formula. All the methods share these terms.", "rates": "Transition-state theory from the free reactants over each saddle, with Eckart's tunnelling. That is in series with their meeting, as hard spheres 5 Å across, and with the products' parting, by detailed balance with such a meeting (or for a single product, with its falling apart at kT/h). They're forward rates, in the limit of high pressure, with any complex in a steady state. An error of 10 kJ/mol changes one eightfold at 300 °C. The shared entropies' error can be tenfold too, and isn't in the spread."}, "known_errors": ["Against measurements on small molecules, ωB97M-V missed three of our five marks. Its reaction enthalpies are off by 7 kJ/mol on average (8%) in 27 cases with no transition metal, which passed, and by 20 (24%) in 14 with one, which missed. Its 16 rates of abstraction are off threefold on average, which passed. Its 12 other rates are off twentyfold, and their changes between like cases by 106%, which missed. The worst are its only two of transition metals: Ti(NMe2)4 with NH3 is ten million times too slow, for no known reason, and Fe(CO)4 with H2, which changes spin, 20,000 times too fast. Its 20 activation energies are off by 7 kJ/mol (42%), which missed. In that order CCSD(T), which lacks that Ti case, is off by 6%, 16%, elevenfold, eightfold and 21%. Four more cases have no calculated rate. Nearly all the rates are of silanes and germanes, and none is of Mo, W, Ru, Rh or Ir, nor of an exchange between centres, a silylation, an addition to an oxo or a transfer of O.", "In 47 random cases with a rate, most of them small, a separate search from other random starts gave one over ten times higher in 1 (2%), by 300,000 times, and over ten times lower in 2.", "DFT refines only the potential's lowest saddle for a stage, unless that fails. "], "molecules": {"WO(NH2)F3": {"spin": "singlet", "reacting_bonds": ["W–F 1.86 Å, order 0.99"], "charges_e": ["W +0.94"], "dipole_D": 2.83, "symmetry_number": 1}, "NH3": {"spin": "singlet", "reacting_bonds": ["H–N 1.01 Å, order 1.00"], "dipole_D": 1.7, "symmetry_number": 3}, "WO(NH2)2F2": {"spin": "singlet", "reacting_bonds": ["W–N 1.92 Å, order 1.26"], "charges_e": ["W +0.84"], "dipole_D": 3.12, "symmetry_number": 1}, "HF": {"spin": "singlet", "reacting_bonds": ["H–F 0.93 Å, order 0.97"], "dipole_D": 1.9, "symmetry_number": 1}}, "reaction_enthalpy_at_298_K_kJ_mol": {"ωB97M-V": 41.9, "PW6B95-D3(BJ)": 39.6, "PBE0-D3(BJ)": 38.4, "r²SCAN-D4": 51.6, "CCSD(T)": 30.1, "range": "21.5 kJ/mol, 53% of their mean size", "signs": "agree"}, "of_which_zero_point_kJ_mol": -0.6, "reaction_entropy_at_298_K_J_mol_K": -14.0, "ωB97M-V_reaction_free_energy_at_1_bar_kJ_mol": {"100 °C": 47.1, "200 °C": 48.3, "300 °C": 49.3, "400 °C": 50.2}, "paths": [{"whole_spin": "singlet", "tries": 224, "path": "The lowest that one search found. A lower one may exist.", "another_search": "Those tries were in two searches, of which the other gave a path that DFT didn't confirm whole.", "stages": [{"no_barrier": "On the potential the free products can fall together into the reactants' complex with no barrier. ωB97X-D3(BJ) single points at 19 places on that approach, from +19 to -160 kJ/mol over those molecules in their lowest spins, show none over 4 kJ/mol, though one between two of them wouldn't show, and that functional and basis tend to bind more than ωB97M-V does."}], "lowest_complexes_found": [{"what": "the reactants' complex", "enthalpy_over_the_free_reactants_at_298_K_kJ_mol": {"ωB97M-V": -95.1, "PW6B95-D3(BJ)": -94.2, "PBE0-D3(BJ)": -94.1, "r²SCAN-D4": -94.3, "range": "1.0 kJ/mol, 1% of their mean size", "signs": "agree"}, "entropy_at_298_K_J_mol_K": -149.4, "parting": ["W–F 1.96 Å, order 0.80", "H–N 1.02 Å, order 0.96"], "forming": ["W–N 2.29 Å, order 0.43", "H–F 2.46 Å, order 0.00"], "charge_on_the_first_reactants_atoms_e": -0.3}]}], "rates": {"no_saddle": "The methods enter only by the reaction's free energy, so their agreement says nothing of the rate's error.", "°C": [100, 200, 300, 400], "log10_rate_constant_cm3_per_molecule_and_s": {"ωB97M-V": [-15.9, -14.6, -13.7, -13.1], "PW6B95-D3(BJ)": [-15.6, -14.3, -13.5, -12.9], "PBE0-D3(BJ)": [-15.4, -14.2, -13.4, -12.8], "r²SCAN-D4": [-17.2, -15.6, -14.6, -13.8], "CCSD(T)": [-14.2, -13.3, -12.6, -12.1], "range": [3.0, 2.3, 2.0, 1.7]}, "ωB97M-V_log10_chance_per_collision": [-6.6, -5.4, -4.5, -3.9], "ωB97M-V_limited_at_300_°C_by": "the products' parting, so this is only a ceiling, and the need to line up can make the real rate far lower"}, "run_times": ["search over shapes, conformers and spins, with the learned potential OrbMol-v2, 4 runs (2 to 10 atoms): 12 to 32 s each on 4 vCPUs (AMD EPYC, Intel Xeon).", "ωB97X-D3(BJ) relaxations and vibrations, and single points in four functionals, in PySCF, 2 runs (8 to 10 atoms): 270 to 773 s each on 8 vCPUs (AMD EPYC).", "ωB97X-D3(BJ) relaxations and vibrations, and single points in four functionals, in PySCF, 2 runs (2 to 4 atoms): 10 to 16 s each on 4 vCPUs (AMD EPYC).", "search for a reaction's path, with the learned potential OrbMol-v2, 2 runs (12 atoms): 368 to 540 s each on 16 vCPUs (AMD EPYC).", "ωB97X-D3(BJ) saddle search and vibrations, and single points in four functionals, in PySCF (12 atoms): 5,712 s on 8 vCPUs (AMD EPYC).", "ωB97X-D3(BJ) relaxation of a complex, its vibrations, and single points in four functionals, in PySCF, 2 runs (12 atoms): 661 to 937 s each on 8 vCPUs (AMD EPYC).", "ωB97X-D3(BJ) single points along a path, in PySCF (12 atoms): 246 s on 8 vCPUs (AMD EPYC).", "CCSD(T) in a triple-zeta basis, and MP2 in that and a quadruple-zeta one, in PySCF (8 atoms): 961 s on 8 vCPUs (AMD EPYC).", "CCSD(T) in a triple-zeta basis, and MP2 in that and a quadruple-zeta one, in PySCF, 2 runs (2 to 4 atoms): 4 to 8 s each on 4 vCPUs (AMD EPYC).", "CCSD(T) in a triple-zeta basis, and MP2 in that and a quadruple-zeta one, in PySCF (10 atoms): 1,972 s on 16 vCPUs (AMD EPYC)."]}